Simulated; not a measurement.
{"material": "I4/mcm Nb₅Ge₃(110) on P6₃mc MgTe(11-20)", "family": "metals on semiconductors and insulators", "design": {"substrate": "MgTe", "film": "Nb5Ge3", "fit": 1}, "method": "One abrupt interface between two stoichiometric slabs in vacuum, at 0 K, with the film strained to the substrate. Indices are on the axes of each space group's standard setting. Each crystal was relaxed beforehand in r²SCAN+rVV10 in VASP. The learned potential PET-MAD ranked its faces and endings, and with D3 chose the arrangement, and but for magnetic metals and some other magnets set the film's thinning and inner displacements and each slab's far face, which DFT holds as they are. r²SCAN+rVV10 in our DFT code (PAW, 480 eV, dipole correction) relaxed up to 6 Å on each side of the interface, and the same atoms of each slab alone, for up to three pairs of endings. The values are those of the pair with the highest work of separation less the cost of its two cuts, which is the potential's less what the bare slabs gain in DFT. Band edges are those of the unstrained bulk crystals in HSE06, plus any spin–orbit shift from r²SCAN in VASP, lined up by the atoms' potentials in each slab's middle, and followed to the interface along any field there.", "check_against_measurements": {"summary": "The barriers were compared with published measurements on 249 pairs, whatever face was measured and with a pair's two barriers related by its measured gap, and were 0.45 eV off for electrons and 0.53 for holes (root mean square), with the largest misses on wide gaps. Their differences between two substrates under one metal beat predicting none, though for electrons only narrowly without the gaps of over 5 eV, but those between two metals on one substrate didn't: they were 0.44 eV off against 0.38, though 70% of those measured at 0.2 eV or more had the right sign. The works were compared with those of 62 pairs, mostly from liquid drops on ceramics or glass and then raised by 28% (the median by which the solid metals' calculated surface energies exceed their liquids' measured surface tensions), and were 0.76 J/m² too high on average, most of all on nitrides, SiC and diamond, and their differences were worse than predicting none (1.04 against 0.54 J/m²). The dipole is unchecked. Where two metals' barriers were calculated to differ by 0.65 eV or more, the measured difference was typically a third of that, so a ranking of metals is the calculation's, and may not hold in real contacts. The 25 electron barriers that were calculated at 0.6 eV or less, with 1.5 eV or more for holes, were 0.5 eV too low on average. About a fifth of the library was added after this comparison: most of its magnets, ordered alloys and semimetals, every crystal of over 24 atoms, and those with Pr, Nd or a noble gas. Eleven electron barriers with those metals, seven of them Cr's, were then 0.77 eV off, or 0.43 without Cr on BN, which was 2.2 eV too low. Three more were stopped unfinished.", "properties": {"electron barrier": {"bar": "missed, with an error in a change of substrate of 0.63 eV, against a bar of 0.40 and 1.31 for predicting no change", "least_change_taken_as_resolved": "0.65 eV"}, "hole barrier": {"bar": "missed, with an error in a change of substrate of 0.80 eV, against a bar of 0.40 and 1.71 for predicting no change", "least_change_taken_as_resolved": "0.8 eV"}}, "failed": {"a barrier's change between two metals on one substrate": "an error of 0.44 eV, against a bar of 0.40 and 0.38 for predicting no change", "work of separation": "an error in a change of 1.04 J/m², against a bar of 0.45 and 0.54 for predicting no change"}}, "known_limit": "Against measurements of liquid metals on crystals with a gap, this method's works of separation did worse than predicting no change. They are those of ideal, clean faces, and can be many times the measured ones, above all on diamond, SiC and nitrides.", "warnings": ["Nothing tests how far the two crystals would react in time, or whether this interface could be grown. Other faces, endings or oxygen contents can give very different values."], "caution": "Some of these results are doubtful; see the notes after them.", "substrate": {"formula": "MgTe", "space_group": "P6_3mc", "lattice_lengths_A": [4.554, 4.554, 7.436], "face": "(11-20)", "cells_in_the_ending": 1, "outer_planes_before_relaxing": "Mg₂Te₂, Mg₂Te₂ at 2.3 Å", "on_the_relaxed_bare_face": "each element's outermost atom lies at a depth of 0.0 Å for Te and 0.7 Å for Mg", "hse06_gap_eV": 3.11, "r2scan_rvv10_gap_without_spin_orbit_coupling_eV": 3.15, "spin_orbit_coupling_included": true, "bare_ionisation_energy_eV": 6.21, "bare_electron_affinity_eV": 3.1}, "film": {"formula": "Nb5Ge3", "space_group": "I4/mcm", "lattice_lengths_A": [10.162, 10.162, 5.123], "face": "(110)", "cells_in_the_ending": 1, "outer_planes_before_relaxing": "Nb₂Ge, Nb₂ at 1.1 Å, Nb₂Ge₂ at 2.5 Å", "on_the_relaxed_bare_face": "each element's outermost atom lies at a depth of 0.0 Å for Ge and 0.1 Å for Nb", "note": "The lattice lengths are the unstrained crystal's, and the bare levels the strained film's.", "bare_work_function_eV": 3.69}, "fit": "3 cells of Nb₅Ge₃(110) on 2 of MgTe(11-20), with [1-1-3] along [1-101], in 117.3 Å² and 160 atoms; the film is strained by +3.5% and +2.6% in the plane and −1.7% along its normal", "values": {"electron_barrier_eV": 0.96, "hole_barrier_eV": 2.15, "work_of_separation_J_per_m2": 1.49, "shortest_distance_across_A": 2.62, "interface_dipole_eV": -0.38}, "standard_errors": {}, "definitions": {"electron_barrier_eV": "The substrate's conduction edge less the Fermi level.", "hole_barrier_eV": "The Fermi level less the substrate's valence edge.", "work_of_separation_J_per_m2": "The energy to part the interface into two relaxed slabs, with the film still strained.", "shortest_distance_across_A": "The shortest distance between an atom of the substrate and one of the film.", "interface_dipole_eV": "How far joining raises the film's levels against the substrate's, from where a common vacuum level puts them."}, "search": ["the learned potential PET-MAD, with D3's dispersion, relaxed 30 placings of 3 pairs of endings, and has a work of separation of 1.56 J/m² for this one", "MgTe ends, before relaxing and in one cell of its face, in Mg₂Te₂, Mg₂Te₂ at 2.3 Å", "Nb₅Ge₃ ends, before relaxing and in one cell of its face, in Nb₂Ge, Nb₂ at 1.1 Å, Nb₂Ge₂ at 2.5 Å"], "other_endings": ["in the same DFT with Nb₅Ge₃ ending in Ge, Nb₂Ge at 1.1 Å, Nb₂ at 2.1 Å (the cut goes through a plane of Ge₂, and leaves it partly filled, with Ge), which ranks 0.48 J/m² behind: electron barrier 1.38 eV, hole barrier 1.74 eV, dipole +0.01 eV and work of separation 1.02 J/m², with a bare work function of 4.49 eV for Nb₅Ge₃ and Ge–Mg nearest across (its joined cell's furthest atom, of Mg, moved 1.29 Å; less sure, for a rearranged joined cell and the start of a reaction or of mixing)", "in the same DFT with Nb₅Ge₃ ending in Ge₂, Nb₂Ge at 1.1 Å, Nb₂ at 2.1 Å, which ranks 0.74 J/m² behind: electron barrier 1.46 eV, hole barrier 1.65 eV, dipole +0.30 eV and work of separation 0.76 J/m², with a bare work function of 4.86 eV for Nb₅Ge₃ and Ge–Mg nearest across (its joined cell's furthest atom, of Mg, moved 1.04 Å)"], "bonding": "shortest distance across 2.62 Å (Ge–Mg, the film's atom first); contacts within 1.17 times their covalent radii and 0.7 Å of both atoms' shortest: Ge–Mg 1.7 per nm² at 2.62–2.71 Å, Nb–Mg 10.2 per nm² at 2.79–3.35 Å, Nb–Te 10.2 per nm² at 2.83–3.09 Å", "structure": {"cell_A": [[7.436, 7.888, 0.0], [-7.436, 7.888, 0.0], [0.0, 0.0, 44.8]], "symbols": "Mg Mg Te Te Mg Mg Te Te Mg Mg Te Te Mg Mg Te Te Mg Mg Te Te Mg Mg Te Te Mg Mg Te Te Mg Mg Te Te Mg Mg Te Te Mg Mg Te Te Mg Mg Te Te Mg Mg Te Te Mg Mg Te Te Mg Mg Te Te Mg Mg Te Te Mg Mg Te Te Ge Ge Nb Nb Ge Nb Nb Nb Nb Ge Ge Nb Nb Ge Nb Nb Ge Ge Nb Nb Ge Nb Nb Nb Nb Ge Ge Nb Nb Ge Nb Nb Ge Ge Nb Nb Ge Nb Nb Nb Nb Ge Ge Nb Nb Ge Nb Nb Ge Ge Nb Nb Ge Nb Nb Nb Nb Ge Ge Nb Nb Ge Nb Nb Ge Ge Nb Nb Ge Nb Nb Nb Nb Ge Ge Nb Nb Ge Nb Nb Ge Ge Nb Nb Ge Nb Nb Nb Nb Ge Ge Nb Nb Ge Nb Nb", "substrate_atoms": 64, "positions_from_the_learned_potential_A": [[-0.32, 0.87, 7.7], [3.4, 7.03, 7.7], [-2.86, 9.36, 6.98], [0.86, 6.43, 6.98], [0.06, 5.28, 9.36], [-3.67, 10.5, 9.36], [4.67, 5.27, 9.43], [0.95, 2.62, 9.44], [0.02, 1.31, 11.71], [3.74, 6.57, 11.71], [-2.77, 9.2, 11.71], [0.95, 6.57, 11.71], [0.02, 5.26, 13.99], [-3.7, 10.52, 13.99], [4.66, 5.26, 13.99], [0.95, 2.63, 13.99], [0.02, 1.31, 16.27], [3.74, 6.57, 16.27], [-2.77, 9.2, 16.27], [0.95, 6.57, 16.27], [0.0, 5.21, 18.5], [-3.72, 10.35, 18.6], [4.75, 5.04, 18.33], [0.93, 2.56, 18.67], [-0.03, 1.13, 20.88], [3.68, 6.7, 20.16], [-2.85, 9.37, 21.16], [0.94, 6.6, 20.78], [0.79, 5.61, 23.43], [-4.04, 11.41, 22.91], [4.95, 5.77, 22.45], [0.91, 2.12, 23.47], [-0.32, 8.76, 7.7], [-4.04, 7.03, 7.7], [4.57, 9.36, 6.98], [0.86, 14.32, 6.98], [0.06, 13.17, 9.36], [3.77, 10.5, 9.36], [-2.76, 5.27, 9.43], [0.95, 10.51, 9.44], [0.02, 9.2, 11.71], [-3.7, 6.57, 11.71], [4.66, 9.2, 11.71], [0.95, 14.46, 11.71], [0.02, 13.15, 13.99], [3.74, 10.52, 13.99], [-2.77, 5.26, 13.99], [0.95, 10.52, 13.99], [0.02, 9.2, 16.27], [-3.7, 6.57, 16.27], [4.66, 9.2, 16.27], [0.95, 14.46, 16.27], [0.09, 13.13, 18.54], [3.72, 10.64, 18.46], [-2.75, 5.36, 18.56], [0.94, 10.48, 18.61], [-0.05, 9.24, 20.88], [-3.51, 6.61, 20.96], [4.63, 9.2, 20.64], [1.14, 14.37, 20.83], [1.22, 13.21, 23.39], [3.21, 8.37, 22.94], [-2.67, 4.4, 22.51], [0.95, 10.19, 23.47], [1.05, 7.57, 37.81], [1.05, 10.2, 37.82], [6.3, 8.88, 36.84], [3.23, 8.88, 36.85], [4.77, 6.26, 36.8], [2.2, 6.25, 35.74], [-0.1, 14.14, 35.74], [4.77, 7.57, 34.39], [4.77, 10.19, 34.4], [-0.2, 0.99, 34.37], [2.3, 8.88, 34.37], [-0.08, 14.14, 32.94], [2.18, 6.25, 32.94], [4.77, 6.25, 32.01], [3.24, 8.88, 31.86], [6.29, 8.88, 31.86], [1.05, 10.2, 30.84], [1.05, 7.57, 30.83], [-1.15, 14.14, 29.84], [3.24, 6.25, 29.83], [4.76, 8.87, 29.66], [2.17, 8.87, 28.7], [-0.08, 0.99, 28.72], [4.77, 10.21, 27.31], [4.77, 7.56, 27.3], [-0.2, 14.13, 27.36], [2.3, 6.25, 27.34], [-0.06, 0.91, 25.9], [2.18, 8.77, 25.81], [4.84, 8.93, 24.96], [3.41, 6.17, 24.92], [-1.25, 14.2, 24.95], [1.05, 2.31, 37.81], [1.05, 4.94, 37.82], [-1.13, 11.51, 36.84], [3.23, 3.62, 36.85], [-2.67, 8.88, 36.8], [-5.23, 8.88, 35.74], [-0.1, 8.88, 35.74], [-2.67, 10.2, 34.39], [-2.67, 12.82, 34.4], [-0.2, 11.51, 34.37], [2.3, 3.62, 34.37], [-0.08, 8.88, 32.94], [-5.26, 8.88, 32.94], [-2.67, 8.88, 32.01], [3.24, 3.62, 31.86], [-1.15, 11.51, 31.86], [1.05, 4.94, 30.84], [1.05, 2.31, 30.83], [-1.14, 8.89, 29.83], [-4.2, 8.89, 29.83], [-2.67, 11.55, 29.68], [2.17, 3.63, 28.7], [-0.07, 11.51, 28.71], [-2.67, 12.8, 27.3], [-2.67, 10.15, 27.38], [-0.18, 8.91, 27.29], [-5.14, 8.9, 27.3], [-0.03, 11.63, 25.85], [2.16, 3.7, 25.77], [-2.57, 11.29, 25.03], [-4.05, 8.77, 24.91], [-1.28, 8.77, 24.92], [1.05, 12.83, 37.81], [-6.38, 7.57, 37.82], [-1.13, 6.25, 36.84], [-4.2, 6.25, 36.85], [-2.67, 3.63, 36.8], [2.2, 11.51, 35.74], [-0.1, 3.62, 35.74], [-2.67, 4.94, 34.39], [-2.67, 7.56, 34.4], [-0.2, 6.25, 34.37], [-5.13, 6.25, 34.37], [-0.08, 3.62, 32.94], [2.18, 11.51, 32.94], [-2.67, 3.62, 32.01], [-4.19, 6.25, 31.86], [-1.15, 6.25, 31.86], [-6.39, 7.57, 30.84], [1.05, 12.83, 30.83], [-1.15, 3.61, 29.81], [3.25, 11.49, 29.82], [-2.67, 6.2, 29.69], [-5.23, 6.25, 28.74], [-0.11, 6.25, 28.75], [-2.66, 7.61, 27.4], [-2.67, 4.94, 27.31], [-0.19, 3.6, 27.28], [2.29, 11.49, 27.29], [-0.11, 6.26, 26.03], [-5.27, 6.26, 25.99], [-2.69, 6.36, 24.99], [3.36, 11.5, 24.87], [-1.26, 3.65, 24.86]], "relaxed_positions_A": [[-0.32, 0.87, 7.7], [3.4, 7.03, 7.7], [-2.86, 9.36, 6.98], [0.86, 6.43, 6.98], [0.06, 5.28, 9.36], [-3.67, 10.5, 9.36], [4.67, 5.27, 9.43], [0.95, 2.62, 9.44], [0.02, 1.31, 11.71], [3.74, 6.57, 11.71], [-2.77, 9.2, 11.71], [0.95, 6.57, 11.71], [0.02, 5.26, 13.99], [-3.7, 10.52, 13.99], [4.66, 5.26, 13.99], [0.95, 2.63, 13.99], [0.02, 1.31, 16.27], [3.74, 6.57, 16.27], [-2.77, 9.2, 16.27], [0.95, 6.57, 16.27], [0.03, 5.2, 18.53], [-3.71, 10.34, 18.64], [4.75, 5.03, 18.31], [0.92, 2.55, 18.67], [-0.04, 1.14, 20.95], [3.69, 6.71, 20.14], [-2.85, 9.33, 21.16], [0.95, 6.63, 20.78], [0.79, 5.77, 23.5], [-4.08, 11.42, 22.89], [4.94, 5.77, 22.42], [0.94, 2.1, 23.5], [-0.32, 8.76, 7.7], [-4.04, 7.03, 7.7], [4.57, 9.36, 6.98], [0.86, 14.32, 6.98], [0.06, 13.17, 9.36], [3.77, 10.5, 9.36], [-2.76, 5.27, 9.43], [0.95, 10.51, 9.44], [0.02, 9.2, 11.71], [-3.7, 6.57, 11.71], [4.66, 9.2, 11.71], [0.95, 14.46, 11.71], [0.02, 13.15, 13.99], [3.74, 10.52, 13.99], [-2.77, 5.26, 13.99], [0.95, 10.52, 13.99], [0.02, 9.2, 16.27], [-3.7, 6.57, 16.27], [4.66, 9.2, 16.27], [0.95, 14.46, 16.27], [0.1, 13.14, 18.58], [3.71, 10.64, 18.48], [-2.74, 5.35, 18.53], [0.92, 10.48, 18.6], [-0.07, 9.26, 20.92], [-3.52, 6.6, 20.94], [4.62, 9.23, 20.64], [1.13, 14.39, 20.85], [1.36, 13.23, 23.43], [3.17, 8.3, 22.92], [-2.69, 4.45, 22.57], [0.93, 10.16, 23.49], [1.05, 7.54, 37.83], [1.05, 10.17, 37.83], [6.3, 8.85, 36.86], [3.23, 8.85, 36.86], [4.77, 6.23, 36.81], [2.2, 6.22, 35.75], [-0.1, 14.11, 35.75], [4.77, 7.54, 34.41], [4.77, 10.16, 34.41], [-0.21, 0.96, 34.38], [2.3, 8.85, 34.38], [-0.08, 14.11, 32.95], [2.17, 6.22, 32.95], [4.77, 6.22, 32.03], [3.24, 8.85, 31.87], [6.29, 8.85, 31.87], [1.05, 10.17, 30.85], [1.05, 7.54, 30.85], [-1.14, 14.11, 29.86], [3.23, 6.22, 29.85], [4.76, 8.84, 29.68], [2.16, 8.84, 28.7], [-0.07, 0.95, 28.72], [4.76, 10.17, 27.33], [4.76, 7.53, 27.35], [-0.25, 14.13, 27.35], [2.32, 6.22, 27.34], [-0.06, 0.87, 25.93], [2.16, 8.72, 25.78], [4.84, 8.87, 24.98], [3.47, 6.13, 24.94], [-1.22, 14.15, 24.9], [1.05, 2.28, 37.83], [1.05, 4.91, 37.83], [-1.14, 11.48, 36.86], [3.23, 3.59, 36.86], [-2.67, 8.85, 36.81], [-5.23, 8.85, 35.75], [-0.1, 8.85, 35.75], [-2.67, 10.17, 34.41], [-2.67, 12.79, 34.41], [-0.21, 11.48, 34.38], [2.3, 3.59, 34.38], [-0.08, 8.85, 32.95], [-5.26, 8.85, 32.95], [-2.67, 8.85, 32.03], [3.24, 3.59, 31.87], [-1.15, 11.48, 31.87], [1.05, 4.91, 30.85], [1.05, 2.28, 30.85], [-1.13, 8.87, 29.84], [-4.21, 8.87, 29.85], [-2.67, 11.52, 29.69], [2.15, 3.61, 28.71], [-0.06, 11.5, 28.71], [-2.67, 12.8, 27.32], [-2.67, 10.15, 27.4], [-0.21, 8.89, 27.31], [-5.11, 8.87, 27.33], [-0.02, 11.66, 25.83], [2.14, 3.71, 25.77], [-2.61, 11.3, 25.05], [-4.09, 8.76, 24.93], [-1.28, 8.78, 24.93], [1.05, 12.8, 37.83], [-6.39, 7.54, 37.83], [-1.14, 6.22, 36.86], [-4.2, 6.22, 36.86], [-2.67, 3.6, 36.81], [2.2, 11.48, 35.75], [-0.1, 3.59, 35.75], [-2.67, 4.91, 34.41], [-2.67, 7.53, 34.41], [-0.21, 6.22, 34.38], [-5.14, 6.22, 34.38], [-0.08, 3.59, 32.95], [2.17, 11.48, 32.95], [-2.67, 3.59, 32.03], [-4.19, 6.22, 31.87], [-1.15, 6.22, 31.87], [-6.39, 7.54, 30.85], [1.05, 12.8, 30.85], [-1.14, 3.57, 29.83], [3.23, 11.45, 29.84], [-2.67, 6.15, 29.69], [-5.24, 6.23, 28.74], [-0.1, 6.23, 28.75], [-2.67, 7.56, 27.41], [-2.67, 4.91, 27.29], [-0.22, 3.56, 27.3], [2.32, 11.47, 27.31], [-0.15, 6.26, 26.09], [-5.23, 6.24, 26.05], [-2.68, 6.39, 24.93], [3.39, 11.41, 24.89], [-1.27, 3.62, 24.87]], "largest_force_eV_per_A": 0.039}, "notes_on_the_results": {"warnings": ["The joined cell has rearranged, moving an atom of Mg in MgTe by 2.3 Å, and another search could end elsewhere.", "The crystals have begun to react or mix, and the values include that. These atoms have lost at least half of their shortest bonds to their own crystal, and are bonded to the other: 1 Mg of MgTe (from Te to Nb)."]}, "run_times": ["structure search with the learned potential PET-MAD and D3 (160 atoms): 384 s on 16 vCPUs (AMD EPYC).", "r²SCAN+rVV10 potentials and edges of a bulk crystal in our DFT code (4 atoms): 13 s on 16 vCPUs (AMD EPYC).", "HSE06 band edges of a bulk crystal in our DFT code (4 atoms): 11 s on 16 vCPUs (AMD EPYC).", "r²SCAN+rVV10 relaxation of a slab in our DFT code, 7 runs (64 to 160 atoms): 43 to 730 s each on 16 vCPUs (AMD EPYC).", "r²SCAN+rVV10 single point of a slab in our DFT code, 3 runs (160 atoms): 281 to 526 s each on 60 vCPUs (Intel Xeon).", "r²SCAN+rVV10 single point of a slab in our DFT code, 4 runs (64 to 96 atoms): 75 to 199 s each on 16 vCPUs (AMD EPYC)."]}